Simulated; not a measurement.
{"series": "Pairs of Ti on a site of Zr with a defect on a site of Zr in monoclinic ZrO2, at the charge -2", "what_changes": "the partner", "about": "These values are gathered from the members' own records, and the series may have further members that aren't given here. A pair of members is compared in the methods that have both. The methods disagree on it if two put it in opposite orders, each by more than any stated margin, and it's otherwise too close to tell if one is within that margin. Signs are counted likewise. A percentage is null where the mean size is within the margin. Agreement between methods doesn't show that they're right.", "quantities": [{"quantity": "the relaxation volume with the Fermi level tied to the valence band's edge, in Å³", "methods_and_checks": ["Plane-wave PAW DFT, from supercells' stresses, with each method on its own lattice. Against measurements, and as a share of their mean size, HSE06 missed the volumes of 12 dopants in Si, Ge, GaAs and diamond by 20% on average, the pressure shifts of 16 levels in Si, Ge, GaAs and InP by 19%, and the traceless dipoles of 6 defects in Si and diamond by 26%, with every clear sign right. Most of those levels' shifts are largely the band's own. No other host was checked, and so no oxide or nitride."], "members": [{"member": "Ca on a site of Zr", "HSE06": 4.2, "DD-r²SCAN": 6.4, "r²SCAN": 5.8}, {"member": "Ge on a site of Zr", "HSE06": 3.8, "DD-r²SCAN": 7.0, "r²SCAN": 6.4}, {"member": "La on a site of Zr", "HSE06": 12.1, "DD-r²SCAN": 13.9, "r²SCAN": 13.5}, {"member": "Mg on a site of Zr", "HSE06": -4.2, "DD-r²SCAN": -2.3, "r²SCAN": -2.7}, {"member": "Sr on a site of Zr", "HSE06": 10.1, "DD-r²SCAN": 12.4, "r²SCAN": 12.3}, {"member": "Y on a site of Zr", "note": "In the search this pair lay above its separated parts at every Fermi level, so it isn't bound, and would last only while they can't move.", "HSE06": 4.6, "DD-r²SCAN": 6.7, "r²SCAN": 6.2}], "agreement": {"margin": 0.7, "all methods": {"on_each_member's_sign": {"agree": 6, "disagree": 0}, "on_each_pair's_order": {"agree": 12, "disagree": 0, "too_close_to_tell": 3}}, "DD-r²SCAN against HSE06": {"on_each_member's_sign": {"agree": 6, "disagree": 0}, "on_each_pair's_order": {"agree": 12, "disagree": 0, "too_close_to_tell": 3}, "mean_difference": 2.25, "mean_absolute_difference_as_percent_of_the_mean_size": 34.6, "mean_absolute_difference_in_changes_between_members_as_percent_of_their_mean_size": 8.2}, "r²SCAN against HSE06": {"on_each_member's_sign": {"agree": 6, "disagree": 0}, "on_each_pair's_order": {"agree": 12, "disagree": 0, "too_close_to_tell": 3}, "mean_difference": 1.82, "mean_absolute_difference_as_percent_of_the_mean_size": 27.9, "mean_absolute_difference_in_changes_between_members_as_percent_of_their_mean_size": 8.0}}}]}